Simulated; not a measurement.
{"material": "F-43m CdS(110) on P2₁/m HfS₃(001)", "family": "junctions of semiconductors and insulators", "design": {"substrate": "HfS3", "film": "CdS F-43m", "fit": 1}, "method": "One abrupt interface between two stoichiometric slabs in vacuum, at 0 K, with the film strained to the substrate. Indices are on the axes of each space group's standard setting. Each crystal was relaxed beforehand in r²SCAN+rVV10 in VASP. The learned potential PET-MAD ranked its faces and endings, and with D3 chose the arrangement, and but for magnetic metals and some other magnets set the film's thinning and inner displacements and each slab's far face, which DFT holds as they are. r²SCAN+rVV10 in our DFT code (PAW, 480 eV, dipole correction) relaxed up to 6 Å on each side of the interface, and the same atoms of each slab alone, for up to three pairs of endings. The values are those of the pair with the highest work of separation less the cost of its two cuts, which is the potential's less what the bare slabs gain in DFT. Band edges are those of the unstrained bulk crystals in HSE06, plus any spin–orbit shift from r²SCAN in VASP, lined up by the atoms' potentials in each slab's middle, and followed to the interface along any field there.", "check_against_measurements": {"summary": "The valence offsets were compared with published measurements on 103 pairs, whatever face was measured, and the conduction offsets on 40, many of them derived from measured gaps. They were 0.91 and 0.93 eV off (root mean square). Half of the valence offsets were within 0.38 eV, but 19 missed by over 1 eV, and the worst by 3.9 eV. Sorted afterwards, those with a face that is said to be made neutral by a partly filled plane, or with a warning of a field, did no better than predicting no change, and those with a gap of over 6 eV were about 1.2 eV off. The work and the dipole are unchecked. About a fifth of the library was added after this comparison: most of its magnets, ordered alloys and semimetals, every crystal of over 24 atoms, and those with Pr, Nd or a noble gas.", "properties": {"valence offset": {"bar": "missed, with a mean error in a change of 0.92 eV, against a bar of 0.35 and 1.76 for predicting no change", "least_change_taken_as_resolved": "0.95 eV"}, "conduction offset": {"bar": "missed, with a mean error in a change of 0.70 eV, against a bar of 0.35 and 1.42 for predicting no change", "least_change_taken_as_resolved": "0.95 eV"}}}, "known_limit": "Our DFT code often warns that a k-mesh, which is shifted off Γ, lacks the crystal's symmetry. For 107 bulk crystals with that warning, the HSE06 gaps were within 0.1 eV of VASP's. Its effect on the slabs is untested.", "warnings": ["Nothing tests how far the two crystals would react in time, or whether this interface could be grown. Other faces, endings or oxygen contents can give very different values."], "substrate": {"formula": "HfS3", "space_group": "P2_1/m", "lattice_lengths_A": [5.096, 3.591, 8.996], "face": "(001)", "cells_in_the_ending": 1, "outer_planes_before_relaxing": "S₂, Hf at 1.6 Å, S at 2.5 Å", "on_the_relaxed_bare_face": "each element's outermost atom lies at a depth of 0.0 Å for S and 1.6 Å for Hf", "hse06_gap_eV": 1.94, "r2scan_rvv10_gap_without_spin_orbit_coupling_eV": 1.41, "spin_orbit_coupling_included": true, "bare_ionisation_energy_eV": 6.55, "bare_electron_affinity_eV": 4.61}, "film": {"formula": "CdS", "space_group": "F-43m", "lattice_lengths_A": [5.862, 5.862, 5.862], "face": "(110)", "cells_in_the_ending": 1, "outer_planes_before_relaxing": "CdS, CdS at 2.1 Å", "on_the_relaxed_bare_face": "each element's outermost atom lies at a depth of 0.0 Å for S and 0.6 Å for Cd", "note": "The lattice lengths are the unstrained crystal's, and the bare levels the strained film's.", "hse06_gap_eV": 2.11, "r2scan_rvv10_gap_without_spin_orbit_coupling_eV": 1.5, "spin_orbit_coupling_included": true, "bare_ionisation_energy_eV": 6.68, "bare_electron_affinity_eV": 4.57}, "fit": "3 cells of CdS(110) on 4 of HfS₃(001), with [1-1-2] along [010], in 73.2 Å² and 162 atoms; the film is strained by +0.4% and +0.0% in the plane and −0.2% along its normal", "values": {"valence_offset_eV": 0.17, "conduction_offset_eV": 0.34, "work_of_separation_J_per_m2": 0.23, "shortest_distance_across_A": 3.27, "interface_dipole_eV": 0.31, "alignment": "staggered (type II), with the lower conduction edge in HfS₃ and the higher valence edge in CdS"}, "standard_errors": {}, "definitions": {"valence_offset_eV": "The film's valence edge less the substrate's.", "conduction_offset_eV": "The film's conduction edge less the substrate's.", "work_of_separation_J_per_m2": "The energy to part the interface into two relaxed slabs, with the film still strained.", "shortest_distance_across_A": "The shortest distance between an atom of the substrate and one of the film.", "interface_dipole_eV": "How far joining raises the film's levels against the substrate's, from where a common vacuum level puts them."}, "search": ["the learned potential PET-MAD, with D3's dispersion, relaxed 32 placings, and has a work of separation of 0.23 J/m² for this one", "HfS₃ ends, before relaxing and in one cell of its face, in S₂, Hf at 1.6 Å, S at 2.5 Å", "CdS ends, before relaxing and in one cell of its face, in CdS, CdS at 2.1 Å"], "other_endings": [], "bonding": "shortest distance across 3.27 Å (S–S, the film's atom first); contacts within 1.17 times their covalent radii and 0.7 Å of both atoms' shortest: none", "structure": {"cell_A": [[7.182, 0.0, 0.0], [0.0, 10.191, 0.0], [0.0, 0.0, 61.44]], "symbols": "S S Hf S S Hf S S S S Hf S S Hf S S S S Hf S S Hf S S S S Hf S S Hf S S S S Hf S S Hf S S S S Hf S S Hf S S S S Hf S S Hf S S S S Hf S S Hf S S S S Hf S S Hf S S S S Hf S S Hf S S S S Hf S S Hf S S S S Hf S S Hf S S Cd S Cd S Cd S Cd S Cd S Cd S Cd S Cd S Cd S Cd S Cd S Cd S Cd S Cd S Cd S Cd S Cd S Cd S Cd S Cd S Cd S Cd S Cd S Cd S Cd S Cd S Cd S Cd S Cd S Cd S Cd S Cd S Cd S", "substrate_atoms": 96, "positions_from_the_learned_potential_A": [[0.9, 4.94, 6.93], [0.89, 1.92, 6.94], [2.69, 0.88, 8.49], [2.69, 3.43, 9.39], [0.9, 0.87, 10.34], [0.9, 3.42, 11.23], [2.69, 2.38, 12.78], [2.69, 4.45, 12.79], [0.9, 1.02, 15.84], [0.9, 3.1, 15.85], [2.69, 2.05, 17.4], [2.69, 4.6, 18.3], [0.9, 2.05, 19.25], [0.9, 4.6, 20.15], [2.69, 3.56, 21.7], [2.69, 0.54, 21.71], [0.9, 2.2, 24.75], [0.9, 4.28, 24.77], [2.69, 3.23, 26.31], [2.7, 0.7, 27.2], [0.9, 3.23, 28.16], [0.9, 0.69, 29.04], [2.7, 4.7, 30.58], [2.71, 1.64, 30.73], [0.9, 10.03, 6.93], [0.89, 7.01, 6.94], [2.69, 5.97, 8.49], [2.69, 8.52, 9.39], [0.9, 5.97, 10.34], [0.9, 8.52, 11.23], [2.69, 7.48, 12.78], [2.69, 9.55, 12.79], [0.9, 6.12, 15.84], [0.9, 8.19, 15.85], [2.69, 7.15, 17.4], [2.69, 9.7, 18.3], [0.9, 7.15, 19.25], [0.9, 9.7, 20.15], [2.69, 8.65, 21.7], [2.69, 5.63, 21.71], [0.9, 7.3, 24.75], [0.9, 9.37, 24.77], [2.69, 8.33, 26.31], [2.69, 5.79, 27.22], [0.9, 8.32, 28.16], [0.9, 5.78, 29.08], [2.68, 9.77, 30.48], [2.71, 6.77, 30.66], [4.49, 4.94, 6.93], [4.48, 1.92, 6.94], [6.28, 0.88, 8.49], [6.28, 3.43, 9.39], [4.49, 0.87, 10.34], [4.49, 3.42, 11.23], [6.28, 2.38, 12.78], [6.28, 4.45, 12.79], [4.49, 1.02, 15.84], [4.49, 3.1, 15.85], [6.28, 2.05, 17.4], [6.28, 4.6, 18.3], [4.49, 2.05, 19.25], [4.49, 4.6, 20.15], [6.28, 3.56, 21.7], [6.28, 0.54, 21.71], [4.49, 2.2, 24.75], [4.49, 4.28, 24.77], [6.28, 3.23, 26.31], [6.29, 0.67, 27.2], [4.49, 3.23, 28.16], [4.5, 0.68, 29.05], [6.26, 4.78, 30.67], [6.31, 1.78, 30.5], [4.49, 10.03, 6.93], [4.48, 7.01, 6.94], [6.28, 5.97, 8.49], [6.28, 8.52, 9.39], [4.49, 5.97, 10.34], [4.49, 8.52, 11.23], [6.28, 7.48, 12.78], [6.28, 9.55, 12.79], [4.49, 6.12, 15.84], [4.49, 8.19, 15.85], [6.28, 7.15, 17.4], [6.28, 9.7, 18.3], [4.49, 7.15, 19.25], [4.49, 9.7, 20.15], [6.28, 8.65, 21.7], [6.28, 5.63, 21.71], [4.49, 7.3, 24.75], [4.49, 9.37, 24.77], [6.28, 8.33, 26.31], [6.29, 5.77, 27.22], [4.49, 8.33, 28.16], [4.49, 5.78, 29.06], [6.29, 9.9, 30.68], [6.28, 6.86, 30.58], [1.17, 8.12, 53.86], [3.31, 9.16, 54.51], [4.43, 8.36, 52.42], [4.42, 5.83, 52.26], [0.85, 8.35, 50.19], [3.24, 9.21, 50.28], [4.4, 8.38, 48.19], [4.4, 5.84, 48.19], [0.81, 8.38, 46.12], [3.2, 9.23, 46.12], [4.4, 8.38, 44.05], [4.4, 5.84, 44.05], [0.81, 8.38, 41.98], [3.2, 9.23, 41.98], [4.4, 8.38, 39.91], [4.4, 5.84, 39.91], [0.84, 8.35, 37.89], [3.22, 9.23, 37.84], [4.43, 8.38, 35.74], [4.41, 5.84, 35.83], [1.14, 8.15, 34.16], [3.33, 9.14, 33.63], [3.57, 1.32, 53.86], [5.7, 2.36, 54.51], [6.82, 1.57, 52.42], [6.81, 9.22, 52.26], [3.24, 1.56, 50.19], [5.63, 2.42, 50.28], [6.79, 1.58, 48.19], [6.79, 9.23, 48.19], [3.2, 1.58, 46.12], [5.59, 2.44, 46.12], [6.79, 1.58, 44.05], [6.79, 9.23, 44.05], [3.2, 1.58, 41.98], [5.59, 2.44, 41.98], [6.79, 1.58, 39.91], [6.79, 9.23, 39.91], [3.21, 1.57, 37.86], [5.6, 2.43, 37.85], [6.77, 1.58, 35.73], [6.82, 9.23, 35.83], [3.44, 1.37, 34.05], [5.64, 2.39, 33.66], [5.96, 4.72, 53.86], [0.91, 5.76, 54.51], [2.03, 4.96, 52.42], [2.02, 2.43, 52.26], [5.64, 4.95, 50.19], [0.84, 5.81, 50.28], [2.01, 4.98, 48.19], [2.0, 2.44, 48.19], [5.6, 4.98, 46.12], [0.81, 5.84, 46.12], [2.01, 4.98, 44.05], [2.0, 2.44, 44.05], [5.6, 4.98, 41.98], [0.81, 5.84, 41.98], [2.01, 4.98, 39.91], [2.0, 2.44, 39.91], [5.63, 4.97, 37.88], [0.84, 5.81, 37.83], [2.03, 4.96, 35.7], [1.99, 2.42, 35.79], [5.91, 4.77, 34.15], [0.91, 5.77, 33.62]], "relaxed_positions_A": [[0.9, 4.94, 6.93], [0.89, 1.92, 6.94], [2.69, 0.88, 8.49], [2.69, 3.43, 9.39], [0.9, 0.87, 10.34], [0.9, 3.42, 11.23], [2.69, 2.38, 12.78], [2.69, 4.45, 12.79], [0.9, 1.02, 15.84], [0.9, 3.1, 15.85], [2.69, 2.05, 17.4], [2.69, 4.6, 18.3], [0.9, 2.05, 19.25], [0.9, 4.6, 20.15], [2.69, 3.56, 21.7], [2.69, 0.54, 21.71], [0.9, 2.2, 24.75], [0.9, 4.28, 24.77], [2.69, 3.23, 26.31], [2.7, 0.7, 27.21], [0.9, 3.24, 28.17], [0.89, 0.69, 29.06], [2.69, 4.7, 30.6], [2.71, 1.64, 30.76], [0.9, 10.03, 6.93], [0.89, 7.01, 6.94], [2.69, 5.97, 8.49], [2.69, 8.52, 9.39], [0.9, 5.97, 10.34], [0.9, 8.52, 11.23], [2.69, 7.48, 12.78], [2.69, 9.55, 12.79], [0.9, 6.12, 15.84], [0.9, 8.19, 15.85], [2.69, 7.15, 17.4], [2.69, 9.7, 18.3], [0.9, 7.15, 19.25], [0.9, 9.7, 20.15], [2.69, 8.65, 21.7], [2.69, 5.63, 21.71], [0.9, 7.3, 24.75], [0.9, 9.37, 24.77], [2.69, 8.33, 26.31], [2.69, 5.79, 27.22], [0.89, 8.33, 28.17], [0.9, 5.78, 29.09], [2.67, 9.76, 30.5], [2.7, 6.78, 30.68], [4.49, 4.94, 6.93], [4.48, 1.92, 6.94], [6.28, 0.88, 8.49], [6.28, 3.43, 9.39], [4.49, 0.87, 10.34], [4.49, 3.42, 11.23], [6.28, 2.38, 12.78], [6.28, 4.45, 12.79], [4.49, 1.02, 15.84], [4.49, 3.1, 15.85], [6.28, 2.05, 17.4], [6.28, 4.6, 18.3], [4.49, 2.05, 19.25], [4.49, 4.6, 20.15], [6.28, 3.56, 21.7], [6.28, 0.54, 21.71], [4.49, 2.2, 24.75], [4.49, 4.28, 24.77], [6.28, 3.23, 26.31], [6.28, 0.67, 27.21], [4.48, 3.23, 28.17], [4.5, 0.69, 29.07], [6.27, 4.78, 30.69], [6.3, 1.79, 30.51], [4.49, 10.03, 6.93], [4.48, 7.01, 6.94], [6.28, 5.97, 8.49], [6.28, 8.52, 9.39], [4.49, 5.97, 10.34], [4.49, 8.52, 11.23], [6.28, 7.48, 12.78], [6.28, 9.55, 12.79], [4.49, 6.12, 15.84], [4.49, 8.19, 15.85], [6.28, 7.15, 17.4], [6.28, 9.7, 18.3], [4.49, 7.15, 19.25], [4.49, 9.7, 20.15], [6.28, 8.65, 21.7], [6.28, 5.63, 21.71], [4.49, 7.3, 24.75], [4.49, 9.37, 24.77], [6.28, 8.33, 26.31], [6.29, 5.77, 27.23], [4.49, 8.33, 28.17], [4.48, 5.78, 29.08], [6.28, 9.92, 30.72], [6.29, 6.87, 30.6], [1.18, 8.11, 53.89], [3.31, 9.15, 54.53], [4.43, 8.36, 52.44], [4.42, 5.82, 52.28], [0.85, 8.35, 50.22], [3.24, 9.21, 50.31], [4.4, 8.37, 48.21], [4.4, 5.83, 48.21], [0.81, 8.37, 46.14], [3.2, 9.23, 46.14], [4.4, 8.37, 44.07], [4.4, 5.83, 44.07], [0.81, 8.37, 42.0], [3.2, 9.23, 42.0], [4.4, 8.37, 39.94], [4.4, 5.83, 39.93], [0.84, 8.35, 37.91], [3.22, 9.22, 37.86], [4.43, 8.38, 35.76], [4.41, 5.83, 35.83], [1.14, 8.15, 34.18], [3.33, 9.13, 33.64], [3.57, 1.32, 53.89], [5.7, 2.36, 54.53], [6.83, 1.56, 52.44], [6.81, 9.22, 52.28], [3.25, 1.56, 50.22], [5.63, 2.41, 50.31], [6.8, 1.58, 48.21], [6.79, 9.23, 48.21], [3.21, 1.58, 46.14], [5.6, 2.44, 46.14], [6.8, 1.58, 44.07], [6.79, 9.23, 44.07], [3.21, 1.58, 42.0], [5.6, 2.44, 42.0], [6.8, 1.58, 39.94], [6.79, 9.23, 39.93], [3.21, 1.57, 37.89], [5.61, 2.43, 37.86], [6.78, 1.57, 35.76], [6.82, 9.23, 35.84], [3.45, 1.36, 34.09], [5.66, 2.37, 33.67], [5.97, 4.72, 53.89], [0.92, 5.76, 54.53], [2.04, 4.96, 52.44], [2.03, 2.43, 52.28], [5.64, 4.95, 50.22], [0.85, 5.81, 50.31], [2.01, 4.98, 48.21], [2.01, 2.44, 48.21], [5.6, 4.98, 46.14], [0.81, 5.83, 46.14], [2.01, 4.98, 44.07], [2.01, 2.44, 44.07], [5.6, 4.98, 42.0], [0.81, 5.83, 42.0], [2.01, 4.98, 39.94], [2.01, 2.44, 39.93], [5.62, 4.97, 37.9], [0.84, 5.81, 37.85], [2.03, 4.96, 35.73], [1.99, 2.42, 35.81], [5.91, 4.76, 34.16], [0.91, 5.77, 33.64]], "largest_force_eV_per_A": 0.02}, "run_times": ["structure search with the learned potential PET-MAD and D3 (162 atoms): 364 s on 16 vCPUs (Intel Xeon).", "r²SCAN+rVV10 potentials and edges of a bulk crystal in our DFT code, 2 runs (2 to 8 atoms): 7 to 13 s each on 16 vCPUs (Intel Xeon).", "HSE06 band edges of a bulk crystal in our DFT code, 2 runs (2 to 8 atoms): 7 to 13 s each on 16 vCPUs (Intel Xeon).", "r²SCAN+rVV10 relaxation of a slab in our DFT code, 3 runs (66 to 162 atoms): 32 to 227 s each on 16 vCPUs (AMD EPYC).", "r²SCAN+rVV10 single point of a slab in our DFT code, 3 runs (66 to 162 atoms): 69 to 543 s each on 16 vCPUs (Intel Xeon)."]}